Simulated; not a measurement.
{"series": "Single impacts of Ar at 35 eV on bare Si(100), with buckled dimers (p(2×2)), along the normal", "what_changes": "the aim", "about": "These values are gathered from the members' own records, and the series may have further members that aren't given here. A pair of members is compared in the methods that have both. The methods disagree on it if two put it in opposite orders, each by more than any stated margin, and it's otherwise too close to tell if one is within that margin. Signs are counted likewise. A percentage is null where the mean size is within the margin. Agreement between methods doesn't show that they're right.", "quantities": [{"quantity": "the share of its energy that the projectile takes away, in %", "methods_and_checks": ["Each value is from one trajectory of a neutral atom into a slab at rest, by Born–Oppenheimer dynamics in VASP in the functional that is named. It hasn't been checked against measurements. The periodic cells are small, which can change what leaves and the damage. Such cells were tested against much larger ones with Ar, on a learned potential. Where either cell lost an atom off its top, both lost as many in about 70%. The counts of broken bonds differed by 28% of their mean. Bonds are judged by distance."], "members": [{"member": "a point 0.1 Å from the highest Si atom", "note": "In r²SCAN: The Ar is reflected, and keeps 1.11 eV (3.2% of its energy). Nothing else leaves within 459 fs. Once relaxed, atoms of the slab that have moved by over 1 Å: 4 Si (the deepest began 5.5 Å beneath the host's top), of which 3 took a like atom's place. The furthest move is 4.54 Å. Bonds between its remaining atoms that are broken: 11 Si–Si. New ones: 18 Si–Si (2.26 to 2.76 Å). Its own record lists a doubt.", "r²SCAN": 3.2}, {"member": "a point 0.1 Å from the middle of the widest gap between the top atoms", "note": "In r²SCAN: The Ar is reflected, and keeps 0.92 eV (2.6% of its energy). Knocked out through the back: Si. The impact reaches the slab's back, so the slab wasn't relaxed. Its own record lists a doubt.", "r²SCAN": 2.6}, {"member": "point 1 of an evenly scattered sequence", "note": "In r²SCAN: The Ar is reflected, and keeps 1.72 eV (4.9% of its energy). Nothing else leaves within 517 fs. Once relaxed, atoms of the slab that have moved by over 1 Å: 5 Si (the deepest began 3.0 Å beneath the host's top), of which 1 took a like atom's place. The furthest move is 4.53 Å. Bonds between its remaining atoms that are broken: 7 Si–Si. New ones: 12 Si–Si (2.29 to 2.76 Å). Its own record lists a doubt.", "r²SCAN": 4.9}]}, {"quantity": "the projectile's greatest depth beneath the host's highest atom, in Å", "methods_and_checks": ["Each value is from one trajectory of a neutral atom into a slab at rest, by Born–Oppenheimer dynamics in VASP in the functional that is named. It hasn't been checked against measurements."], "members": [{"member": "a point 0.1 Å from the highest Si atom", "note": "Its own record lists a doubt.", "r²SCAN": 0.31}, {"member": "a point 0.1 Å from the middle of the widest gap between the top atoms", "note": "Its own record lists a doubt.", "r²SCAN": 3.38}, {"member": "point 1 of an evenly scattered sequence", "note": "Its own record lists a doubt.", "r²SCAN": 1.65}]}, {"quantity": "the greatest kinetic energy of any of the slab's atoms, in eV", "methods_and_checks": ["Each value is from one trajectory of a neutral atom into a slab at rest, by Born–Oppenheimer dynamics in VASP in the functional that is named. It hasn't been checked against measurements."], "members": [{"member": "a point 0.1 Å from the highest Si atom", "note": "Its own record lists a doubt.", "r²SCAN": 28.23}, {"member": "a point 0.1 Å from the middle of the widest gap between the top atoms", "note": "Its own record lists a doubt.", "r²SCAN": 22.44}, {"member": "point 1 of an evenly scattered sequence", "note": "Its own record lists a doubt.", "r²SCAN": 7.02}]}, {"quantity": "the potential energy at the step with the greatest force on the projectile, in eV", "methods_and_checks": ["Single points in VASP on structures from one r²SCAN trajectory for each member, counted from the slab at rest and the projectile far away. All the methods share those structures, and what an impact leaves is partly chance, so their agreement doesn't make a jump between members a trend. No such energy has been checked against a measurement."], "members": [{"member": "a point 0.1 Å from the highest Si atom", "note": "Its own record lists a doubt.", "r²SCAN": 13.77, "r²SCAN+rVV10": 13.63, "PBEsol": 13.24, "RPBE": 14.29, "HSE06": 13.96}, {"member": "a point 0.1 Å from the middle of the widest gap between the top atoms", "note": "Its own record lists a doubt.", "r²SCAN": 17.9, "r²SCAN+rVV10": 17.71, "PBEsol": 16.87, "RPBE": 18.39}, {"member": "point 1 of an evenly scattered sequence", "note": "Its own record lists a doubt.", "r²SCAN": 11.69, "r²SCAN+rVV10": 11.53, "PBEsol": 10.89, "RPBE": 12.15}], "agreement": {"margin": 0.2, "all methods": {"on_each_member's_sign": {"agree": 3, "disagree": 0}, "on_each_pair's_order": {"agree": 3, "disagree": 0}}, "r²SCAN+rVV10 against r²SCAN": {"on_each_member's_sign": {"agree": 3, "disagree": 0}, "on_each_pair's_order": {"agree": 3, "disagree": 0}, "mean_difference": -0.163, "mean_absolute_difference_as_percent_of_the_mean_size": 1.1, "mean_absolute_difference_in_changes_between_members_as_percent_of_their_mean_size": 0.8}, "PBEsol against r²SCAN": {"on_each_member's_sign": {"agree": 3, "disagree": 0}, "on_each_pair's_order": {"agree": 3, "disagree": 0}, "mean_difference": -0.787, "mean_absolute_difference_as_percent_of_the_mean_size": 5.4, "mean_absolute_difference_in_changes_between_members_as_percent_of_their_mean_size": 8.1}, "RPBE against r²SCAN": {"on_each_member's_sign": {"agree": 3, "disagree": 0}, "on_each_pair's_order": {"agree": 3, "disagree": 0}, "mean_difference": 0.49, "mean_absolute_difference_as_percent_of_the_mean_size": 3.4, "mean_absolute_difference_in_changes_between_members_as_percent_of_their_mean_size": 1.0}}}, {"quantity": "the lasting energy of the relaxed slab and of all that left it, in eV", "methods_and_checks": ["Single points in VASP on structures from one r²SCAN trajectory for each member, counted from the slab at rest and the projectile far away. All the methods share those structures, and what an impact leaves is partly chance, so their agreement doesn't make a jump between members a trend. No such energy has been checked against a measurement. The periodic cells are small, which can change what leaves and the damage. Such cells were tested against much larger ones with Ar, on a learned potential. Where either cell lost an atom off its top, both lost as many in about 70%. The counts of broken bonds differed by 28% of their mean. Bonds are judged by distance."], "members": [{"member": "a point 0.1 Å from the highest Si atom", "note": "One k-point couples the damage to its periodic images, so each method's value includes +1.08 eV, by which a shifted 2×2 mesh changes r²SCAN's on the same structures. Its own record lists a doubt.", "r²SCAN": 5.94, "r²SCAN+rVV10": 5.79, "PBEsol": 4.32, "RPBE": 5.47}, {"member": "a point 0.1 Å from the middle of the widest gap between the top atoms", "note": "The impact reaches the slab's back, so the slab wasn't relaxed. Its own record lists a doubt."}, {"member": "point 1 of an evenly scattered sequence", "note": "One k-point couples the damage to its periodic images, so each method's value includes +1.06 eV, by which a shifted 2×2 mesh changes r²SCAN's on the same structures. Its own record lists a doubt.", "r²SCAN": 6.88, "r²SCAN+rVV10": 6.74, "PBEsol": 5.24, "RPBE": 6.1}], "agreement": {"margin": 0.3, "all methods": {"on_each_member's_sign": {"agree": 2, "disagree": 0}, "on_each_pair's_order": {"agree": 1, "disagree": 0}}, "r²SCAN+rVV10 against r²SCAN": {"on_each_member's_sign": {"agree": 2, "disagree": 0}, "on_each_pair's_order": {"agree": 1, "disagree": 0}, "mean_difference": -0.145, "mean_absolute_difference_as_percent_of_the_mean_size": 2.3, "mean_absolute_difference_in_changes_between_members_as_percent_of_their_mean_size": 1.1}, "PBEsol against r²SCAN": {"on_each_member's_sign": {"agree": 2, "disagree": 0}, "on_each_pair's_order": {"agree": 1, "disagree": 0}, "mean_difference": -1.63, "mean_absolute_difference_as_percent_of_the_mean_size": 25.4, "mean_absolute_difference_in_changes_between_members_as_percent_of_their_mean_size": 2.1}, "RPBE against r²SCAN": {"on_each_member's_sign": {"agree": 2, "disagree": 0}, "on_each_pair's_order": {"agree": 1, "disagree": 0}, "mean_difference": -0.625, "mean_absolute_difference_as_percent_of_the_mean_size": 9.8, "mean_absolute_difference_in_changes_between_members_as_percent_of_their_mean_size": 33.0}}}]}